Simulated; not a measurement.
{"material": "amorphous Si₅₇Al₂₃Mg₂₀ oxide", "family": "silicate, aluminate and oxynitride glasses", "design": {"Al": 23, "Mg": 20, "Sr": 0, "La": 0, "Y": 0, "Sc": 0, "Ta": 0, "Ti": 0, "nitrogen": 0}, "nominal_atomic_percent": {"Si": 21.23, "Al": 8.57, "Mg": 7.45, "O": 62.76}, "method": "One small cell of this glass, which a learned potential quenched from the melt. r²SCAN in the DFT code relaxed the atoms without spin, in a cell whose volume the potential had set, and HSE06 was run on the result. A gap lies between a cell's highest filled and lowest empty levels at Γ, so tail and defect states count. The formation energy is from the elements' crystals and O₂ and N₂ molecules, with no correction. The quench is many orders of magnitude faster than any real melt's, and the glass has no hydrogen or pores, so a deposited film may be denser or lighter. This composition may crystallise or unmix when it is really melted.", "check_against_measurements": "None of these values has been checked against measurements.", "atoms_in_the_cell": {"Al": 8, "Mg": 6, "O": 52, "Si": 17}, "shows_crystalline_order": false, "formation_energy_ev_per_atom": -2.952, "r2scan_gap_ev": 4.539, "hse06_gap_ev": 5.631, "relaxation": {"converged": true, "steps": 5, "energy_change_ev": -0.088, "largest_force_left_ev_per_angstrom": 0.056}, "structure_from_the_learned_potential": {"cubic_cell_side_angstrom": 10.347, "positions_angstrom": {"Al": [[0.088, 5.25, 5.912], [5.922, 1.268, 5.868], [8.282, 9.446, 5.303], [2.724, 8.994, 1.891], [2.216, 1.591, 2.842], [7.919, 3.637, 6.855], [5.471, 5.321, 5.743], [1.765, 7.328, 7.32]], "Mg": [[2.693, 9.527, 9.214], [1.813, 6.458, 3.85], [7.622, 8.514, 2.446], [5.039, 6.086, 2.616], [0.202, 3.627, 3.439], [0.264, 2.212, 6.732]], "O": [[9.488, 9.401, 9.822], [6.211, 7.307, 1.338], [4.003, 3.375, 1.201], [1.563, 8.428, 3.191], [0.846, 0.577, 2.996], [0.834, 8.598, 8.082], [2.418, 5.08, 0.214], [1.081, 6.732, 5.817], [7.311, 2.456, 5.42], [10.054, 0.664, 7.67], [6.311, 5.74, 4.144], [9.672, 4.017, 6.936], [8.004, 0.398, 4.056], [5.69, 1.831, 2.354], [2.929, 2.323, 4.201], [8.556, 8.847, 7.43], [3.457, 0.319, 2.419], [1.927, 5.776, 8.121], [8.347, 6.523, 2.607], [6.611, 3.963, 1.358], [6.768, 4.861, 6.733], [3.57, 3.653, 8.657], [4.009, 7.886, 2.499], [5.149, 0.512, 4.522], [2.299, 2.622, 6.69], [6.847, 10.148, 6.405], [8.539, 2.876, 2.899], [8.221, 2.088, 0.359], [8.981, 5.575, 4.943], [9.889, 2.253, 4.856], [1.373, 4.321, 4.973], [4.389, 6.156, 8.954], [4.837, 1.871, 7.056], [5.746, 2.101, 10.035], [2.906, 1.006, 8.723], [9.999, 7.056, 0.62], [3.282, 8.212, 7.788], [9.99, 9.297, 4.863], [5.911, 9.655, 2.183], [7.638, 2.538, 8.15], [9.134, 4.558, 0.991], [7.13, 0.129, 9.078], [1.635, 3.11, 2.056], [4.024, 9.016, 0.329], [0.429, 5.532, 2.744], [7.631, 7.991, 4.494], [4.835, 6.817, 6.328], [1.484, 9.093, 0.603], [5.964, 8.28, 8.238], [9.584, 9.097, 2.139], [4.071, 4.324, 5.462], [3.199, 5.314, 2.763]], "Si": [[7.833, 6.386, 4.19], [10.265, 8.664, 0.663], [2.722, 4.289, 1.604], [3.074, 5.141, 9.052], [9.899, 9.545, 8.221], [2.758, 3.449, 5.306], [7.04, 9.416, 7.871], [7.224, 1.722, 9.431], [8.138, 3.355, 1.373], [5.091, 8.434, 1.362], [0.31, 9.484, 3.431], [4.67, 7.337, 7.825], [8.434, 1.922, 4.284], [5.047, 0.5, 2.957], [9.615, 5.933, 1.728], [5.469, 2.808, 1.097], [3.476, 2.21, 7.868]]}}, "structure_relaxed_by_dft": {"cubic_cell_side_angstrom": 10.347, "positions_angstrom": {"Al": [[0.097, 5.26, 5.951], [5.932, 1.284, 5.871], [8.272, 9.452, 5.292], [2.715, 8.97, 1.9], [2.222, 1.588, 2.854], [7.923, 3.657, 6.887], [5.488, 5.31, 5.767], [1.773, 7.331, 7.321]], "Mg": [[2.715, 9.546, 9.197], [1.792, 6.434, 3.865], [7.61, 8.5, 2.435], [5.051, 6.079, 2.635], [0.228, 3.632, 3.445], [0.28, 2.218, 6.758]], "O": [[9.494, 9.412, 9.817], [6.211, 7.316, 1.353], [4.005, 3.385, 1.183], [1.543, 8.407, 3.19], [0.848, 0.572, 3.007], [0.837, 8.589, 8.098], [2.428, 5.1, 0.207], [1.075, 6.753, 5.818], [7.324, 2.465, 5.423], [10.031, 0.64, 7.641], [6.33, 5.733, 4.157], [9.678, 4.01, 6.946], [8.031, 0.411, 4.047], [5.67, 1.837, 2.348], [2.915, 2.327, 4.217], [8.547, 8.815, 7.443], [3.451, 0.308, 2.436], [1.945, 5.757, 8.081], [8.356, 6.514, 2.609], [6.6, 3.949, 1.339], [6.773, 4.875, 6.773], [3.597, 3.658, 8.655], [4.007, 7.868, 2.513], [5.155, 0.518, 4.525], [2.298, 2.658, 6.705], [6.876, 10.164, 6.409], [8.547, 2.893, 2.89], [8.2, 2.082, 0.352], [8.994, 5.608, 4.966], [9.911, 2.275, 4.853], [1.378, 4.351, 4.966], [4.393, 6.164, 8.949], [4.833, 1.87, 7.048], [5.727, 2.076, 10.016], [2.895, 1.03, 8.73], [9.996, 7.056, 0.616], [3.288, 8.218, 7.788], [9.974, 9.275, 4.857], [5.901, 9.653, 2.19], [7.632, 2.506, 8.138], [9.121, 4.554, 0.968], [7.12, 0.11, 9.087], [1.643, 3.107, 2.046], [4.013, 9.016, 0.347], [0.43, 5.517, 2.713], [7.615, 8.004, 4.468], [4.834, 6.81, 6.325], [1.488, 9.077, 0.602], [5.951, 8.288, 8.221], [9.575, 9.093, 2.129], [4.074, 4.337, 5.464], [3.199, 5.307, 2.754]], "Si": [[7.845, 6.393, 4.2], [10.268, 8.663, 0.658], [2.718, 4.292, 1.586], [3.085, 5.143, 9.037], [9.889, 9.531, 8.208], [2.751, 3.469, 5.317], [7.04, 9.409, 7.866], [7.207, 1.709, 9.419], [8.126, 3.349, 1.36], [5.078, 8.427, 1.383], [0.303, 9.47, 3.431], [4.665, 7.335, 7.815], [8.446, 1.945, 4.292], [5.043, 0.499, 2.965], [9.61, 5.923, 1.708], [5.457, 2.802, 1.076], [3.476, 2.218, 7.872]]}}, "run_times": ["a learned potential's quench at 7 K/ps in LAMMPS, 4 melts to a run, 4 runs (400 atoms): 3,357 to 4,149 s each on 4 vCPUs (AMD EPYC).", "a learned potential's quench of 6 small cells in LAMMPS (78 atoms): 298 s on 4 vCPUs (AMD EPYC).", "r²SCAN relaxation, 6 runs (78 to 83 atoms): 23 to 121 s each on 16 vCPUs (AMD EPYC, Intel Xeon).", "r²SCAN single point, 6 runs (78 to 83 atoms): 8 to 11 s each on 16 vCPUs (AMD EPYC, Intel Xeon).", "HSE06 single point, 6 runs (78 to 83 atoms): 14 to 24 s each on 16 vCPUs (AMD EPYC)."]}